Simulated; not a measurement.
{"material": "Pnma LaYO₃(001) on Fm-3m ZrO₂(110)", "family": "junctions of semiconductors and insulators", "design": {"substrate": "ZrO2 Fm-3m", "film": "LaYO3", "fit": 1}, "method": "One abrupt interface between two stoichiometric slabs in vacuum, at 0 K, with the film strained to the substrate. Indices are on the axes of each space group's standard setting. Each crystal was relaxed beforehand in r²SCAN+rVV10 in VASP. The learned potential PET-MAD ranked its faces and endings, and with D3 chose the arrangement, and but for magnetic metals and some other magnets set the film's thinning and inner displacements and each slab's far face, which DFT holds as they are. r²SCAN+rVV10 in our DFT code (PAW, 480 eV, dipole correction) relaxed up to 6 Å on each side of the interface, and the same atoms of each slab alone, for up to three pairs of endings. The values are those of the pair with the highest work of separation less the cost of its two cuts, which is the potential's less what the bare slabs gain in DFT. Band edges are those of the unstrained bulk crystals in HSE06, plus any spin–orbit shift from r²SCAN in VASP, lined up by the atoms' potentials in each slab's middle, and followed to the interface along any field there.", "check_against_measurements": {"summary": "The valence offsets were compared with published measurements on 103 pairs, whatever face was measured, and the conduction offsets on 40, many of them derived from measured gaps. They were 0.91 and 0.93 eV off (root mean square). Half of the valence offsets were within 0.38 eV, but 19 missed by over 1 eV, and the worst by 3.9 eV. Sorted afterwards, those with a face that is said to be made neutral by a partly filled plane, or with a warning of a field, did no better than predicting no change, and those with a gap of over 6 eV were about 1.2 eV off. The work and the dipole are unchecked. About a fifth of the library was added after this comparison: most of its magnets, ordered alloys and semimetals, every crystal of over 24 atoms, and those with Pr, Nd or a noble gas.", "properties": {"valence offset": {"bar": "missed, with a mean error in a change of 0.92 eV, against a bar of 0.35 and 1.76 for predicting no change", "least_change_taken_as_resolved": "0.95 eV"}, "conduction offset": {"bar": "missed, with a mean error in a change of 0.70 eV, against a bar of 0.35 and 1.42 for predicting no change", "least_change_taken_as_resolved": "0.95 eV"}}}, "known_limit": "Our DFT code often warns that a k-mesh, which is shifted off Γ, lacks the crystal's symmetry. For 107 bulk crystals with that warning, the HSE06 gaps were within 0.1 eV of VASP's. Its effect on the slabs is untested.", "warnings": ["Nothing tests how far the two crystals would react in time, or whether this interface could be grown. Other faces, endings or oxygen contents can give very different values."], "substrate": {"formula": "ZrO2", "space_group": "Fm-3m", "lattice_lengths_A": [5.081, 5.081, 5.081], "face": "(110)", "cells_in_the_ending": 1, "outer_planes_before_relaxing": "ZrO₂, ZrO₂ at 1.8 Å", "on_the_relaxed_bare_face": "each element's outermost atom lies at a depth of 0.0 Å for O and 0.3 Å for Zr", "hse06_gap_eV": 5.0, "r2scan_rvv10_gap_without_spin_orbit_coupling_eV": 3.89, "spin_orbit_coupling_included": true, "bare_ionisation_energy_eV": 6.54, "bare_electron_affinity_eV": 1.54}, "film": {"formula": "LaYO3", "space_group": "Pnma", "lattice_lengths_A": [6.075, 8.487, 5.868], "face": "(001)", "cells_in_the_ending": 1, "outer_planes_before_relaxing": "O₂, O at 0.4 Å, La₂Y₂ at 1.1 Å, O at 1.9 Å", "on_the_relaxed_bare_face": "each element's outermost atom lies at a depth of 0.0 Å for O, 0.6 Å for La and 0.8 Å for Y", "note": "The lattice lengths are the unstrained crystal's, and the bare levels the strained film's.", "hse06_gap_eV": 6.36, "r2scan_rvv10_gap_without_spin_orbit_coupling_eV": 4.99, "spin_orbit_coupling_included": true, "bare_ionisation_energy_eV": 5.68, "bare_electron_affinity_eV": -0.67}, "fit": "1 cell of LaYO₃(001) on 3 of ZrO₂(110), with [100] along [1-1-2], in 54.8 Å² and 169 atoms; the film is strained by +3.7% and +2.4% in the plane and −2.6% along its normal", "values": {"valence_offset_eV": -0.38, "conduction_offset_eV": 0.98, "work_of_separation_J_per_m2": 2.5, "shortest_distance_across_A": 2.05, "interface_dipole_eV": -1.23, "alignment": "straddling (type I), with the lower conduction edge in ZrO₂ and the higher valence edge in ZrO₂"}, "standard_errors": {}, "definitions": {"valence_offset_eV": "The film's valence edge less the substrate's.", "conduction_offset_eV": "The film's conduction edge less the substrate's.", "work_of_separation_J_per_m2": "The energy to part the interface into two relaxed slabs, with the film still strained.", "shortest_distance_across_A": "The shortest distance between an atom of the substrate and one of the film.", "interface_dipole_eV": "How far joining raises the film's levels against the substrate's, from where a common vacuum level puts them."}, "search": ["the learned potential PET-MAD, with D3's dispersion, relaxed 32 placings, and has a work of separation of 2.58 J/m² for this one", "ZrO₂ ends, before relaxing and in one cell of its face, in ZrO₂, ZrO₂ at 1.8 Å", "LaYO₃ ends, before relaxing and in one cell of its face, in O₂, O at 0.4 Å, La₂Y₂ at 1.1 Å, O at 1.9 Å"], "other_endings": [], "bonding": "shortest distance across 2.05 Å (O–Zr, the film's atom first); contacts within 1.17 times their covalent radii and 0.7 Å of both atoms' shortest: O–Zr 5.5 per nm² at 2.05–2.12 Å, Y–O 3.7 per nm² at 2.19–2.33 Å, La–O 3.7 per nm² at 2.45–2.46 Å", "structure": {"cell_A": [[3.593, 5.081, 0.0], [-7.185, 5.081, 0.0], [0.0, 0.0, 51.84]], "symbols": "Zr O O Zr O O Zr O O Zr O O Zr O O Zr O O Zr O O Zr O O Zr O O Zr O O Zr O O Zr O O Zr O O Zr O O Zr O O Zr O O Zr O O Zr O O Zr O O Zr O O Zr O O Zr O O Zr O O Zr O O Zr O O Zr O O Zr O O Zr O O Zr O O Zr O O Zr O O Zr O O Zr O O O O O La Y Y La O O O O O O La Y Y La O O O O O O La Y Y La O O O O O O La Y Y La O O O O O O La Y Y La O O O O O O La Y Y La O O O O O O La Y Y La O O O", "substrate_atoms": 99, "positions_from_the_learned_potential_A": [[-3.59, 5.08, 6.95], [-1.8, 6.31, 6.69], [-5.39, 3.86, 6.69], [-1.79, 7.62, 8.34], [-3.59, 8.88, 8.52], [-3.59, 6.35, 8.52], [-3.59, 5.08, 10.39], [-1.8, 6.35, 10.32], [-5.39, 3.82, 10.32], [-1.8, 7.62, 12.1], [-3.59, 8.89, 12.1], [-3.59, 6.35, 12.1], [-3.59, 5.08, 13.9], [-1.8, 6.35, 13.9], [-5.39, 3.81, 13.9], [-1.8, 7.62, 15.7], [-3.59, 8.89, 15.7], [-3.59, 6.35, 15.7], [-3.59, 5.08, 17.49], [-1.8, 6.35, 17.49], [-5.39, 3.81, 17.49], [-1.8, 7.62, 19.29], [-3.59, 8.89, 19.29], [-3.59, 6.35, 19.29], [-3.52, 5.11, 21.04], [-1.77, 6.09, 20.84], [-1.92, 8.69, 21.14], [-1.92, 7.9, 23.25], [-3.71, 9.15, 22.97], [-3.37, 6.54, 22.76], [-3.54, 5.24, 24.54], [-1.87, 6.52, 25.1], [-5.6, 4.12, 24.88], [-3.59, 10.16, 6.95], [-5.39, 6.31, 6.69], [1.8, 3.86, 6.69], [-5.39, 7.62, 8.34], [0.0, 3.8, 8.52], [0.0, 1.27, 8.52], [3.59, 5.08, 10.39], [-5.39, 6.35, 10.32], [1.8, 3.82, 10.32], [1.8, 2.54, 12.1], [0.0, 3.81, 12.1], [-0.0, 1.27, 12.1], [0.0, 0.0, 13.9], [-5.39, 6.35, 13.9], [1.8, 3.81, 13.9], [1.8, 2.54, 15.7], [0.0, 3.81, 15.7], [-0.0, 1.27, 15.7], [0.0, 0.0, 17.49], [-5.39, 6.35, 17.49], [1.8, 3.81, 17.49], [1.8, 2.54, 19.29], [0.0, 3.81, 19.29], [-0.0, 1.27, 19.29], [-3.6, 10.07, 21.02], [-5.41, 6.22, 21.22], [1.86, 3.67, 20.98], [-5.32, 7.64, 22.84], [0.6, 4.19, 22.98], [-0.12, 1.67, 23.05], [-0.05, 0.43, 24.68], [-5.15, 6.59, 24.58], [2.02, 4.24, 25.3], [0.0, 5.08, 6.95], [1.8, 6.31, 6.69], [-1.8, 3.86, 6.69], [-1.79, 2.54, 8.34], [-3.59, 3.8, 8.52], [0.0, 6.35, 8.52], [-0.0, 5.08, 10.39], [-1.8, 1.27, 10.32], [-1.8, 3.82, 10.32], [-1.8, 2.54, 12.1], [-3.59, 3.81, 12.1], [-0.0, 6.35, 12.1], [-0.0, 5.08, 13.9], [-1.8, 1.27, 13.9], [-1.8, 3.81, 13.9], [-1.8, 2.54, 15.7], [-3.59, 3.81, 15.7], [-0.0, 6.35, 15.7], [-0.0, 5.08, 17.49], [1.8, 6.35, 17.49], [-1.8, 3.81, 17.49], [-1.8, 2.54, 19.29], [-3.59, 3.81, 19.29], [-0.0, 6.35, 19.29], [-0.0, 5.09, 21.07], [1.76, 6.24, 21.15], [-1.78, 3.67, 21.22], [-2.06, 2.53, 22.94], [-3.81, 4.01, 22.91], [-0.25, 6.54, 22.94], [0.03, 5.12, 24.67], [-2.09, 1.6, 24.93], [-1.71, 4.13, 24.16], [2.77, 5.38, 45.15], [-0.46, 7.66, 45.14], [-3.38, 7.72, 44.54], [-1.82, 2.3, 44.53], [-1.81, 6.13, 44.32], [1.78, 3.6, 44.33], [-5.63, 4.54, 44.6], [-0.4, 4.32, 44.11], [-6.02, 6.59, 43.37], [-3.58, 4.86, 43.36], [2.44, 4.07, 42.39], [-1.59, 6.91, 42.38], [-2.14, 1.85, 42.34], [-3.96, 6.92, 41.77], [-3.75, 3.41, 41.59], [-0.13, 0.86, 41.6], [0.06, 4.97, 41.41], [-5.35, 4.93, 40.88], [0.4, 2.75, 40.47], [-2.13, 4.5, 40.45], [2.19, 5.3, 39.82], [-0.34, 7.05, 39.84], [-3.54, 7.5, 39.46], [-1.76, 2.38, 38.85], [-1.96, 5.92, 38.71], [1.64, 3.38, 38.72], [-5.74, 4.39, 38.58], [-0.37, 4.35, 37.97], [-6.11, 6.56, 37.61], [-3.57, 4.81, 37.58], [-4.3, 9.1, 36.96], [-1.77, 7.34, 36.98], [-2.17, 1.81, 36.6], [-3.95, 6.93, 36.0], [-3.75, 3.38, 35.86], [-0.16, 0.84, 35.86], [0.03, 4.92, 35.72], [-5.34, 4.96, 35.11], [0.4, 2.75, 34.75], [-2.13, 4.5, 34.73], [2.19, 5.3, 34.1], [-0.34, 7.05, 34.12], [-3.54, 7.5, 33.74], [-1.76, 2.38, 33.14], [-1.96, 5.92, 33.0], [1.64, 3.38, 33.0], [-5.74, 4.39, 32.86], [-0.37, 4.35, 32.25], [-6.11, 6.56, 31.89], [-3.57, 4.81, 31.87], [-4.29, 9.09, 31.26], [-1.77, 7.38, 31.29], [-2.18, 1.82, 30.89], [-3.92, 6.88, 30.31], [-3.69, 3.37, 30.18], [-0.22, 0.83, 30.08], [0.05, 4.85, 29.97], [-5.33, 5.0, 29.48], [0.24, 2.73, 28.97], [-2.2, 4.78, 29.2], [1.96, 5.16, 28.48], [-0.45, 7.33, 28.24], [-3.59, 7.5, 27.91], [-1.8, 2.34, 27.19], [-1.98, 5.93, 27.35], [1.57, 3.23, 27.18], [-5.57, 4.25, 27.33], [-0.39, 4.42, 26.63], [0.32, 1.19, 26.56], [-3.43, 4.53, 26.46]], "relaxed_positions_A": [[-3.59, 5.08, 6.95], [-1.8, 6.31, 6.69], [-5.39, 3.86, 6.69], [-1.79, 7.62, 8.34], [-3.59, 8.88, 8.52], [-3.59, 6.35, 8.52], [-3.59, 5.08, 10.39], [-1.8, 6.35, 10.32], [-5.39, 3.82, 10.32], [-1.8, 7.62, 12.1], [-3.59, 8.89, 12.1], [-3.59, 6.35, 12.1], [-3.59, 5.08, 13.9], [-1.8, 6.35, 13.9], [-5.39, 3.81, 13.9], [-1.8, 7.62, 15.7], [-3.59, 8.89, 15.7], [-3.59, 6.35, 15.7], [-3.59, 5.08, 17.49], [-1.8, 6.35, 17.49], [-5.39, 3.81, 17.49], [-1.8, 7.62, 19.29], [-3.59, 8.89, 19.29], [-3.59, 6.35, 19.29], [-3.52, 5.1, 21.05], [-1.77, 6.09, 20.84], [-1.92, 8.69, 21.13], [-1.92, 7.89, 23.26], [-3.71, 9.14, 22.98], [-3.37, 6.53, 22.75], [-3.55, 5.24, 24.53], [-1.87, 6.52, 25.1], [-5.6, 4.12, 24.88], [-3.59, 10.16, 6.95], [-5.39, 6.31, 6.69], [1.8, 3.86, 6.69], [-5.39, 7.62, 8.34], [0.0, 3.8, 8.52], [0.0, 1.27, 8.52], [3.59, 5.08, 10.39], [-5.39, 6.35, 10.32], [1.8, 3.82, 10.32], [1.8, 2.54, 12.1], [0.0, 3.81, 12.1], [0.0, 1.27, 12.1], [0.0, 0.0, 13.9], [-5.39, 6.35, 13.9], [1.8, 3.81, 13.9], [1.8, 2.54, 15.7], [0.0, 3.81, 15.7], [0.0, 1.27, 15.7], [0.0, 0.0, 17.49], [-5.39, 6.35, 17.49], [1.8, 3.81, 17.49], [1.8, 2.54, 19.29], [0.0, 3.81, 19.29], [0.0, 1.27, 19.29], [-3.6, 10.07, 21.03], [-5.41, 6.21, 21.21], [1.86, 3.67, 20.98], [-5.32, 7.64, 22.84], [0.59, 4.17, 22.98], [-0.12, 1.65, 23.03], [-0.06, 0.43, 24.68], [-5.15, 6.6, 24.58], [2.01, 4.23, 25.3], [0.0, 5.08, 6.95], [1.8, 6.31, 6.69], [-1.8, 3.86, 6.69], [-1.79, 2.54, 8.34], [-3.59, 3.8, 8.52], [0.0, 6.35, 8.52], [-0.0, 5.08, 10.39], [-1.8, 1.27, 10.32], [-1.8, 3.82, 10.32], [-1.8, 2.54, 12.1], [-3.59, 3.81, 12.1], [0.0, 6.35, 12.1], [0.0, 5.08, 13.9], [-1.8, 1.27, 13.9], [-1.8, 3.81, 13.9], [-1.8, 2.54, 15.7], [-3.59, 3.81, 15.7], [0.0, 6.35, 15.7], [0.0, 5.08, 17.49], [1.8, 6.35, 17.49], [-1.8, 3.81, 17.49], [-1.8, 2.54, 19.29], [-3.59, 3.81, 19.29], [0.0, 6.35, 19.29], [-0.01, 5.09, 21.09], [1.76, 6.23, 21.14], [-1.78, 3.67, 21.21], [-2.05, 2.53, 22.94], [-3.81, 3.99, 22.91], [-0.25, 6.53, 22.93], [0.03, 5.12, 24.67], [-2.07, 1.59, 24.91], [-1.71, 4.13, 24.16], [2.76, 5.38, 45.16], [-0.46, 7.65, 45.15], [-3.39, 7.72, 44.55], [-1.83, 2.29, 44.54], [-1.81, 6.13, 44.32], [1.78, 3.59, 44.33], [-5.63, 4.54, 44.6], [-0.4, 4.31, 44.11], [-6.02, 6.58, 43.38], [-3.58, 4.86, 43.37], [2.44, 4.07, 42.39], [-1.59, 6.9, 42.38], [-2.14, 1.85, 42.34], [-3.96, 6.91, 41.77], [-3.75, 3.41, 41.6], [-0.14, 0.85, 41.6], [0.06, 4.96, 41.42], [-5.35, 4.93, 40.88], [0.39, 2.75, 40.48], [-2.14, 4.5, 40.45], [2.19, 5.29, 39.83], [-0.34, 7.05, 39.85], [-3.54, 7.49, 39.47], [-1.77, 2.38, 38.86], [-1.96, 5.92, 38.72], [1.63, 3.38, 38.72], [-5.75, 4.38, 38.58], [-0.38, 4.34, 37.98], [-6.11, 6.55, 37.62], [-3.58, 4.81, 37.59], [-4.31, 9.09, 36.97], [-1.78, 7.34, 36.99], [-2.17, 1.81, 36.61], [-3.95, 6.93, 36.0], [-3.76, 3.38, 35.86], [-0.16, 0.84, 35.86], [0.03, 4.92, 35.73], [-5.34, 4.95, 35.12], [0.39, 2.75, 34.76], [-2.14, 4.5, 34.73], [2.19, 5.29, 34.11], [-0.34, 7.05, 34.13], [-3.54, 7.49, 33.75], [-1.77, 2.38, 33.14], [-1.96, 5.92, 33.0], [1.63, 3.38, 33.01], [-5.75, 4.38, 32.87], [-0.38, 4.34, 32.26], [-6.11, 6.55, 31.9], [-3.58, 4.81, 31.87], [-4.32, 9.08, 31.24], [-1.76, 7.35, 31.28], [-2.18, 1.82, 30.88], [-3.93, 6.89, 30.32], [-3.69, 3.37, 30.18], [-0.22, 0.83, 30.1], [0.05, 4.85, 29.99], [-5.33, 4.99, 29.49], [0.26, 2.71, 28.97], [-2.19, 4.75, 29.18], [1.97, 5.15, 28.47], [-0.44, 7.32, 28.24], [-3.58, 7.5, 27.92], [-1.79, 2.33, 27.23], [-1.98, 5.93, 27.35], [1.58, 3.23, 27.19], [-5.58, 4.25, 27.34], [-0.39, 4.43, 26.63], [0.32, 1.19, 26.55], [-3.43, 4.54, 26.46]], "largest_force_eV_per_A": 0.064}, "notes_on_the_results": {"warnings": ["In the slab of LaYO₃, the elements' potentials have shifted from the bulk's by amounts that differ by 0.30 eV, and their mean places its edges."]}, "run_times": ["structure search with the learned potential PET-MAD and D3 (169 atoms): 698 s on 16 vCPUs (AMD EPYC).", "r²SCAN+rVV10 potentials and edges of a bulk crystal in our DFT code, 2 runs (3 to 20 atoms): 3 to 8 s each on 16 vCPUs (AMD EPYC).", "HSE06 band edges of a bulk crystal in our DFT code (3 atoms): 7 s on 16 vCPUs (Intel Xeon).", "HSE06 band edges of a bulk crystal in our DFT code (20 atoms): 29 s on 60 vCPUs (AMD EPYC).", "r²SCAN+rVV10 relaxation of a slab in our DFT code, 3 runs (70 to 169 atoms): 110 to 358 s each on 16 vCPUs (Intel Xeon).", "r²SCAN+rVV10 single point of a slab in our DFT code, 3 runs (70 to 169 atoms): 75 to 434 s each on 16 vCPUs (Intel Xeon)."]}